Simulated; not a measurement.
{"formula": "PdAl5", "space_group": "I4/mcm", "property": "plasma frequency and Fermi velocity", "method": {"name": "r²SCAN", "program": "The DFT code and BoltzTraP2 26.3.1", "known_error": "In our tests on 28 metals, its plasma frequencies missed the measured ones by 13% in the median and were mostly too high, most of all in the magnets Fe and FeSn, at 1.7 and 2.6 times the measured."}, "notes": ["BoltzTraP2 interpolated the bands from 288 irreducible k-points. The sums over the Fermi surface are at 300 K, without spin–orbit coupling. The plasma frequency is Drude's, unscreened. All electrons are taken to have one mean free path λ, which isn't calculated. Correlations that make electrons heavier are left out."], "values": {"plasma_frequency_eV": 4.21, "rms_fermi_velocity_1e5_m_per_s": 7.43, "resistivity_times_mean_free_path_1e-16_ohm_m2": 21.6, "lowest_plasma_frequency_eV": 3.5, "highest_plasma_frequency_eV": 5.36, "resistivity_times_mean_free_path_along_best_axis_1e-16_ohm_m2": 13.9, "resistivity_times_mean_free_path_along_worst_axis_1e-16_ohm_m2": 30.0}, "structure": {"cell": {"a": 6.351, "c": 9.989}, "sites": [["Pd", "4a", 0, 0, 0.25], ["Al", "4c", 0, 0, 0], ["Al", "16l", 0.1496, 0.6496, 0.1414]], "relaxed_in": "r²SCAN", "starting_structure": "a guess, made by putting other elements into a known structure and scaling its cell"}, "ground_state": {"method": "r²SCAN", "program": "dft", "energy_above_hull_meV_per_atom": 30, "magnetic_order": "none"}, "notes_on_the_results": {"notes": ["The plasma frequency is 3.50 eV in the ab plane and 5.36 along c, with a root mean square of 4.21. On their own k-mesh, these sums have 0.21 states per eV and atom at the Fermi level.", "The resistivity times λ is 30.0 × 10⁻¹⁶ Ω m² in the ab plane and 13.9 along c, with a harmonic mean of 21.6."]}, "run_times": {"this_property": ["r²SCAN single point with band energies (12 atoms, 6×6×6 k-mesh, bands at 50 k-points): 12 s on 4 vCPUs (AMD EPYC).", "r²SCAN single point with band energies, 4 runs (12 atoms, 6×6×6 k-mesh): from 9 s (bands at 105 k-points) to 14 s (bands at 320 k-points) on 16 vCPUs (AMD EPYC), summing to 42 s.", "BoltzTraP2, band interpolation and Boltzmann transport, 3 runs (12 atoms, 6 bands): from 12 s (50 irreducible k-points) to 14 s (288 irreducible k-points) on 4 vCPUs (AMD EPYC), summing to 38 s.", "Together these used 15 vCPU-minutes."]}}